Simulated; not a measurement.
{"material": "Fddd Sc₂S₃(001) on Fm-3m Ar(110)", "family": "junctions of semiconductors and insulators", "design": {"substrate": "Ar", "film": "Sc2S3", "fit": 1}, "method": "One abrupt interface between two stoichiometric slabs in vacuum, at 0 K, with the film strained to the substrate. Indices are on the axes of each space group's standard setting. Each crystal was relaxed beforehand in r²SCAN+rVV10 in VASP. The learned potential PET-MAD ranked its faces and endings, and with D3 chose the arrangement, and but for magnetic metals and some other magnets set the film's thinning and inner displacements and each slab's far face, which DFT holds as they are. r²SCAN+rVV10 in our DFT code (PAW, 480 eV, dipole correction) relaxed up to 6 Å on each side of the interface, and the same atoms of each slab alone, for up to three pairs of endings. The values are those of the pair with the highest work of separation less the cost of its two cuts, which is the potential's less what the bare slabs gain in DFT. Band edges are those of the unstrained bulk crystals in HSE06, plus any spin–orbit shift from r²SCAN in VASP, lined up by the atoms' potentials in each slab's middle, and followed to the interface along any field there.", "check_against_measurements": {"summary": "The valence offsets were compared with published measurements on 103 pairs, whatever face was measured, and the conduction offsets on 40, many of them derived from measured gaps. They were 0.91 and 0.93 eV off (root mean square). Half of the valence offsets were within 0.38 eV, but 19 missed by over 1 eV, and the worst by 3.9 eV. Sorted afterwards, those with a face that is said to be made neutral by a partly filled plane, or with a warning of a field, did no better than predicting no change, and those with a gap of over 6 eV were about 1.2 eV off. The work and the dipole are unchecked. About a fifth of the library was added after this comparison: most of its magnets, ordered alloys and semimetals, every crystal of over 24 atoms, and those with Pr, Nd or a noble gas.", "properties": {"valence offset": {"bar": "missed, with a mean error in a change of 0.92 eV, against a bar of 0.35 and 1.76 for predicting no change", "least_change_taken_as_resolved": "0.95 eV"}, "conduction offset": {"bar": "missed, with a mean error in a change of 0.70 eV, against a bar of 0.35 and 1.42 for predicting no change", "least_change_taken_as_resolved": "0.95 eV"}}}, "known_limit": "Our DFT code often warns that a k-mesh, which is shifted off Γ, lacks the crystal's symmetry. For 107 bulk crystals with that warning, the HSE06 gaps were within 0.1 eV of VASP's. Its effect on the slabs is untested.", "warnings": ["Nothing tests how far the two crystals would react in time, or whether this interface could be grown. Other faces, endings or oxygen contents can give very different values."], "substrate": {"formula": "Ar", "space_group": "Fm-3m", "lattice_lengths_A": [5.176, 5.176, 5.176], "face": "(110)", "cells_in_the_ending": 1, "outer_planes_before_relaxing": "Ar, Ar at 1.8 Å", "hse06_gap_eV": 10.41, "r2scan_rvv10_gap_without_spin_orbit_coupling_eV": 9.53, "spin_orbit_coupling_included": false, "bare_ionisation_energy_eV": 10.9, "bare_electron_affinity_eV": 0.49}, "film": {"formula": "Sc2S3", "space_group": "Fddd", "lattice_lengths_A": [7.385, 10.382, 22.053], "face": "(001)", "cells_in_the_ending": 1, "outer_planes_before_relaxing": "ScS₂, Sc₂S₂ at 1.8 Å", "on_the_relaxed_bare_face": "each element's outermost atom lies at a depth of 0.0 Å for S and 0.3 Å for Sc", "note": "The lattice lengths are the unstrained crystal's, and the bare levels the strained film's.", "hse06_gap_eV": 1.93, "r2scan_rvv10_gap_without_spin_orbit_coupling_eV": 1.31, "spin_orbit_coupling_included": false, "bare_ionisation_energy_eV": 6.0, "bare_electron_affinity_eV": 4.06}, "fit": "1 cell of Sc₂S₃(001) on 2 of Ar(110), with [1-10] along [1-1-2], in 37.9 Å² and 60 atoms; the film is strained by −0.3% and −0.9% in the plane and +0.4% along its normal", "values": {"valence_offset_eV": 5.63, "conduction_offset_eV": -2.85, "work_of_separation_J_per_m2": 0.24, "shortest_distance_across_A": 3.04, "interface_dipole_eV": 0.73, "alignment": "straddling (type I), with the lower conduction edge in Sc₂S₃ and the higher valence edge in Sc₂S₃"}, "standard_errors": {}, "definitions": {"valence_offset_eV": "The film's valence edge less the substrate's.", "conduction_offset_eV": "The film's conduction edge less the substrate's.", "work_of_separation_J_per_m2": "The energy to part the interface into two relaxed slabs, with the film still strained.", "shortest_distance_across_A": "The shortest distance between an atom of the substrate and one of the film.", "interface_dipole_eV": "How far joining raises the film's levels against the substrate's, from where a common vacuum level puts them."}, "search": ["the learned potential PET-MAD, with D3's dispersion, relaxed 32 placings, and has a work of separation of 0.16 J/m² for this one", "Sc₂S₃ ends, before relaxing and in one cell of its face, in ScS₂, Sc₂S₂ at 1.8 Å"], "other_endings": [], "bonding": "shortest distance across 3.04 Å (Sc–Ar, the film's atom first); contacts within 1.17 times their covalent radii and 0.7 Å of both atoms' shortest: Sc–Ar 5.3 per nm² at 3.04–3.05 Å", "structure": {"cell_A": [[3.66, 5.176, 0.0], [-3.66, 5.176, 0.0], [0.0, 0.0, 53.76]], "symbols": "Ar Ar Ar Ar Ar Ar Ar Ar Ar Ar Ar Ar Ar Ar Ar Ar Ar Ar Ar Ar Sc S S Sc S S Sc S S Sc Sc S S Sc S S Sc S S Sc Sc S S Sc S S Sc S S Sc Sc S S Sc S S Sc S S Sc", "substrate_atoms": 20, "positions_from_the_learned_potential_A": [[1.81, 2.59, 7.14], [3.65, 5.17, 9.07], [1.82, 2.58, 10.98], [0.0, 0.0, 12.98], [1.83, 2.59, 14.81], [0.0, 0.0, 16.64], [1.83, 2.59, 18.47], [-3.61, 5.12, 20.4], [-1.74, 7.69, 22.23], [-3.51, 5.04, 24.07], [1.81, 7.76, 7.14], [-0.01, 5.17, 9.07], [1.82, 7.76, 10.98], [0.0, 5.18, 12.98], [-1.83, 2.59, 14.81], [0.0, 5.18, 16.64], [-1.83, 2.59, 18.47], [0.05, 5.13, 20.4], [-1.72, 2.47, 22.23], [0.05, 5.05, 24.08], [0.11, 2.4, 46.34], [0.12, 4.83, 46.62], [-3.56, 5.15, 46.61], [-1.72, 4.99, 44.86], [1.94, 7.57, 44.73], [-1.72, 7.59, 44.73], [1.94, 4.99, 44.83], [-3.52, 5.04, 42.99], [0.07, 4.95, 42.99], [0.11, 2.4, 42.88], [-1.72, 4.99, 41.11], [-1.77, 7.55, 41.05], [-1.68, 2.44, 41.06], [0.11, 7.58, 39.31], [0.06, 4.99, 39.26], [-3.5, 4.99, 39.26], [0.11, 2.4, 39.21], [1.89, 7.62, 37.46], [-1.67, 7.54, 37.46], [-1.72, 4.99, 37.41], [0.11, 7.58, 35.57], [-3.5, 4.96, 35.52], [0.06, 5.03, 35.51], [1.94, 4.99, 33.77], [-1.66, 7.58, 33.72], [1.89, 7.58, 33.72], [-1.72, 4.99, 33.67], [0.16, 5.03, 31.92], [0.06, 10.13, 31.92], [0.11, 7.58, 31.87], [1.94, 4.99, 30.08], [1.9, 7.54, 30.0], [-1.68, 7.63, 30.0], [0.11, 2.41, 28.16], [0.1, 10.18, 28.23], [0.12, 4.98, 28.23], [0.11, 7.58, 28.13], [-1.74, 7.72, 26.39], [1.95, 7.46, 26.39], [1.94, 5.0, 26.59]], "relaxed_positions_A": [[1.81, 2.59, 7.14], [3.65, 5.17, 9.07], [1.82, 2.58, 10.98], [0.0, 0.0, 12.98], [1.83, 2.59, 14.81], [0.0, 0.0, 16.64], [1.83, 2.59, 18.47], [-3.6, 5.12, 20.38], [-1.74, 7.68, 22.26], [-3.52, 5.03, 24.15], [1.81, 7.76, 7.14], [-0.01, 5.17, 9.07], [1.82, 7.76, 10.98], [0.0, 5.18, 12.98], [-1.83, 2.59, 14.81], [0.0, 5.18, 16.64], [-1.83, 2.59, 18.47], [0.05, 5.13, 20.38], [-1.73, 2.48, 22.26], [0.08, 5.05, 24.15], [0.11, 2.41, 46.32], [0.12, 4.84, 46.59], [-3.57, 5.16, 46.59], [-1.73, 5.0, 44.84], [1.93, 7.58, 44.71], [-1.72, 7.6, 44.71], [1.94, 5.0, 44.81], [-3.52, 5.05, 42.97], [0.07, 4.95, 42.97], [0.11, 2.41, 42.86], [-1.72, 5.0, 41.09], [-1.77, 7.55, 41.03], [-1.68, 2.45, 41.03], [0.11, 7.59, 39.29], [0.06, 5.0, 39.23], [-3.5, 5.0, 39.24], [0.11, 2.41, 39.19], [1.89, 7.63, 37.44], [-1.67, 7.55, 37.44], [-1.72, 5.0, 37.38], [0.11, 7.59, 35.55], [-3.5, 4.97, 35.49], [0.06, 5.04, 35.49], [1.94, 5.0, 33.74], [-1.67, 7.59, 33.7], [1.89, 7.59, 33.7], [-1.72, 5.0, 33.65], [0.15, 5.04, 31.9], [0.06, 10.14, 31.9], [0.11, 7.59, 31.84], [1.94, 5.0, 30.07], [1.9, 7.54, 29.97], [-1.68, 7.63, 29.96], [0.11, 2.41, 28.13], [0.1, 10.19, 28.2], [0.12, 4.99, 28.2], [0.11, 7.59, 28.1], [-1.74, 7.73, 26.35], [1.95, 7.45, 26.35], [1.94, 5.0, 26.56]], "largest_force_eV_per_A": 0.032}, "run_times": ["structure search with the learned potential PET-MAD and D3 (60 atoms): 89 s on 16 vCPUs (AMD EPYC).", "r²SCAN+rVV10 potentials and edges of a bulk crystal in our DFT code, 2 runs (1 to 20 atoms): 6 to 9 s each on 16 vCPUs (AMD EPYC, Intel Xeon).", "HSE06 band edges of a bulk crystal in our DFT code (1 atoms): 5 s on 16 vCPUs (AMD EPYC).", "HSE06 band edges of a bulk crystal in our DFT code (20 atoms): 10 s on 60 vCPUs (AMD EPYC).", "r²SCAN+rVV10 relaxation of a slab in our DFT code, 3 runs (20 to 60 atoms): 26 to 130 s each on 16 vCPUs (AMD EPYC).", "r²SCAN+rVV10 single point of a slab in our DFT code, 3 runs (20 to 60 atoms): 9 to 74 s each on 16 vCPUs (AMD EPYC, Intel Xeon)."]}